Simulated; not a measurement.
{"material": "Fm-3m Mg₂Si(110) on R3c BiFeO₃(11-20)", "family": "junctions of semiconductors and insulators", "design": {"substrate": "BiFeO3", "film": "Mg2Si", "fit": 1}, "method": "One abrupt interface between two stoichiometric slabs in vacuum, at 0 K, with the film strained to the substrate. Indices are on the axes of each space group's standard setting. Each crystal was relaxed beforehand in r²SCAN+rVV10 in VASP. The learned potential PET-MAD ranked its faces and endings, and with D3 chose the arrangement, and but for magnetic metals and some other magnets set the film's thinning and inner displacements and each slab's far face, which DFT holds as they are. r²SCAN+rVV10 in our DFT code (PAW, 480 eV, dipole correction) relaxed up to 6 Å on each side of the interface, and the same atoms of each slab alone, for up to three pairs of endings. The values are those of the pair with the highest work of separation less the cost of its two cuts, which is the potential's less what the bare slabs gain in DFT. Band edges are those of the unstrained bulk crystals in HSE06, plus any spin–orbit shift from r²SCAN in VASP, lined up by the atoms' potentials in each slab's middle, and followed to the interface along any field there.", "check_against_measurements": {"summary": "The valence offsets were compared with published measurements on 103 pairs, whatever face was measured, and the conduction offsets on 40, many of them derived from measured gaps. They were 0.91 and 0.93 eV off (root mean square). Half of the valence offsets were within 0.38 eV, but 19 missed by over 1 eV, and the worst by 3.9 eV. Sorted afterwards, those with a face that is said to be made neutral by a partly filled plane, or with a warning of a field, did no better than predicting no change, and those with a gap of over 6 eV were about 1.2 eV off. The work and the dipole are unchecked. About a fifth of the library was added after this comparison: most of its magnets, ordered alloys and semimetals, every crystal of over 24 atoms, and those with Pr, Nd or a noble gas.", "properties": {"valence offset": {"bar": "missed, with a mean error in a change of 0.92 eV, against a bar of 0.35 and 1.76 for predicting no change", "least_change_taken_as_resolved": "0.95 eV"}, "conduction offset": {"bar": "missed, with a mean error in a change of 0.70 eV, against a bar of 0.35 and 1.42 for predicting no change", "least_change_taken_as_resolved": "0.95 eV"}}}, "known_limit": "Our DFT code often warns that a k-mesh, which is shifted off Γ, lacks the crystal's symmetry. For 107 bulk crystals with that warning, the HSE06 gaps were within 0.1 eV of VASP's. Its effect on the slabs is untested.", "warnings": ["HSE06 can miss a magnet's gap by over 1 eV. It makes those of iron(III)'s and chromium(III)'s oxides too wide, and those of manganese(II)'s compounds too narrow.", "Nothing tests how far the two crystals would react in time, or whether this interface could be grown. Other faces, endings or oxygen contents can give very different values."], "caution": "Some of these results are doubtful; see the notes after them.", "substrate": {"formula": "BiFeO3", "space_group": "R3c", "lattice_lengths_A": [5.558, 5.558, 13.717], "face": "(11-20)", "cells_in_the_ending": 1, "outer_planes_before_relaxing": "O, O at 0.4 Å, O at 1.3 Å, Bi₂Fe₂ at 1.7 Å (the cut goes through a plane of O₂, and leaves it partly filled, with O)", "on_the_relaxed_bare_face": "each element's outermost atom lies at a depth of 0.0 Å for O, 0.7 Å for Bi and 1.1 Å for Fe", "space_group_note": "The group is that without the spins. The cell was relaxed in a magnetic order of lower symmetry.", "hse06_gap_eV": 3.38, "r2scan_rvv10_gap_without_spin_orbit_coupling_eV": 1.89, "spin_orbit_coupling_included": false, "bare_ionisation_energy_eV": 7.15, "bare_electron_affinity_eV": 3.77}, "film": {"formula": "Mg2Si", "space_group": "Fm-3m", "lattice_lengths_A": [6.322, 6.322, 6.322], "face": "(110)", "cells_in_the_ending": 1, "outer_planes_before_relaxing": "Mg₂Si, Mg₂Si at 2.2 Å", "on_the_relaxed_bare_face": "each element's outermost atom lies at a depth of 0.0 Å for Si and 0.1 Å for Mg", "note": "The lattice lengths are the unstrained crystal's, and the bare levels the strained film's.", "hse06_gap_eV": 0.54, "r2scan_rvv10_gap_without_spin_orbit_coupling_eV": 0.4, "spin_orbit_coupling_included": false, "bare_ionisation_energy_eV": 4.3, "bare_electron_affinity_eV": 3.77}, "fit": "3 cells of Mg₂Si(110) on 2 of BiFeO₃(11-20), with [1-1-2] along [2-201], in 88.0 Å² and 230 atoms; the film is strained by +2.3% and +1.5% in the plane and −0.7% along its normal", "values": {"valence_offset_eV": 2.11, "conduction_offset_eV": -0.73, "work_of_separation_J_per_m2": 2.08, "shortest_distance_across_A": 1.69, "interface_dipole_eV": -0.74, "alignment": "straddling (type I), with the lower conduction edge in Mg₂Si and the higher valence edge in Mg₂Si"}, "standard_errors": {"work_of_separation_J_per_m2": 0.03, "valence_offset_eV": 0.1, "conduction_offset_eV": 0.1, "interface_dipole_eV": 0.67}, "definitions": {"valence_offset_eV": "The film's valence edge less the substrate's.", "conduction_offset_eV": "The film's conduction edge less the substrate's.", "work_of_separation_J_per_m2": "The energy to part the interface into two relaxed slabs, with the film still strained.", "shortest_distance_across_A": "The shortest distance between an atom of the substrate and one of the film.", "interface_dipole_eV": "How far joining raises the film's levels against the substrate's, from where a common vacuum level puts them.", "standard_errors": "Rough allowances for tied endings, a field in a slab, charge in r²SCAN's bands or a semimetal's gap on the k-mesh. They aren't statistical, and leave out the method's own error."}, "search": ["the learned potential PET-MAD, with D3's dispersion, relaxed 30 placings of 3 pairs of endings, and has a work of separation of 2.08 J/m² for this one", "BiFeO₃ ends, before relaxing and in one cell of its face, in O, O at 0.4 Å, O at 1.3 Å, Bi₂Fe₂ at 1.7 Å (the cut goes through a plane of O₂, and leaves it partly filled, with O)", "Mg₂Si ends, before relaxing and in one cell of its face, in Mg₂Si, Mg₂Si at 2.2 Å", "the potential has no spin, and was given Ga in place of Fe"], "other_endings": ["in the same DFT with BiFeO₃ ending in O, O at 0.4 Å, O at 1.1 Å, Bi₂Fe₂ at 1.5 Å (the cut goes through a plane of O₃, and leaves it partly filled, with O), which ranks 0.07 J/m² behind: valence offset +2.31 eV, conduction offset −0.53 eV, dipole +0.59 eV and work of separation 2.02 J/m², with a bare ionisation energy of 6.02 eV for BiFeO₃ and Si–O nearest across (its joined cell's furthest atom, of O, moved 2.51 Å; less sure, for a rearranged joined cell, a rearranged bare slab and the start of a reaction or of mixing)", "in the same DFT with BiFeO₃ ending in O₂, O at 0.9 Å, Bi₂Fe₂ at 1.3 Å, O at 1.7 Å (the cut goes through a plane of O₃, and leaves it partly filled, with O₂), which ranks 0.16 J/m² behind: valence offset +2.34 eV, conduction offset −0.50 eV, dipole −0.27 eV and work of separation 1.87 J/m², with a bare ionisation energy of 6.91 eV for BiFeO₃ and Mg–O nearest across (its joined cell's furthest atom, of O, moved 1.19 Å; less sure, for a rearranged bare slab and the start of a reaction or of mixing)", "another pair of endings ties with the first, in this ranking or in the potential's alone, so its values could have come first"], "bonding": "shortest distance across 1.69 Å (Si–O, the film's atom first); contacts within 1.17 times their covalent radii and 0.7 Å of both atoms' shortest: Si–O 2.3 per nm² at 1.69–1.71 Å, Mg–O 11.4 per nm² at 1.91–2.06 Å", "magnetism": ["bulk BiFeO₃ is antiferromagnetic, with 4.0 µB on Fe, which came lowest from 6 collinear starts in VASP's r²SCAN before it was relaxed, by 89 meV for each magnetic atom; longer and non-collinear orders weren't tried, and the real crystal's may differ", "in our DFT code's spheres, which differ from VASP's, its magnetic atoms nearest the interface have 3.4 to 3.6 µB on Fe, against 3.4 to 3.6 µB on Fe at the bare face; inside the slab they have 3.7 µB on Fe", "BiFeO₃'s cells are counted as magnetic ones, and its slab's moments needn't cancel", "BiFeO₃'s edges leave out spin–orbit coupling", "with spins started as in the bulk, the joined cell has 0.0 µB, and its parts 0.0"], "moments_of_the_structures_atoms_bohr_magnetons": [0.14, -0.21, -0.03, 0.0, -0.0, 3.6, -3.48, 0.12, 0.01, 0.09, -0.07, -0.08, -0.06, 0.0, 0.0, 3.72, -3.72, 0.06, 0.08, 0.07, -0.09, -0.07, -0.06, 0.0, 0.0, 3.72, -3.74, 0.06, 0.06, 0.07, -0.06, -0.06, -0.06, -0.0, 0.0, 3.74, -3.74, 0.06, 0.07, 0.06, -0.07, -0.07, -0.06, -0.0, 0.0, 3.73, -3.74, 0.06, 0.07, 0.09, -0.07, -0.06, -0.05, -0.0, 0.0, 3.68, -3.73, 0.07, 0.1, -0.03, -0.11, -0.05, -0.03, -0.03, -0.0, 3.43, -3.53, -0.12, 0.02, -0.13, 0.14, -0.21, -0.03, 0.0, -0.0, 3.6, -3.48, 0.12, 0.01, 0.09, -0.07, -0.08, -0.06, 0.0, 0.0, 3.72, -3.72, 0.06, 0.08, 0.07, -0.09, -0.07, -0.06, 0.0, 0.0, 3.72, -3.74, 0.06, 0.06, 0.07, -0.06, -0.07, -0.06, -0.0, 0.0, 3.74, -3.74, 0.07, 0.06, 0.06, -0.06, -0.06, -0.07, 0.0, 0.0, 3.74, -3.74, 0.06, 0.08, 0.09, -0.05, -0.06, -0.03, -0.0, 0.0, 3.7, -3.65, 0.08, 0.02, 0.05, -0.13, 0.03, -0.03, 0.08, -0.0, 3.59, -3.62, 0.03, 0.18, -0.02, 0.0, 0.0, 0.0, 0.0, 0.0, 0.0, 0.0, 0.0, 0.0, 0.0, 0.0, 0.0, 0.0, 0.0, 0.0, -0.0, -0.0, 0.0, -0.0, 0.0, -0.0, -0.0, 0.0, -0.0, -0.01, -0.0, -0.01, 0.0, 0.0, -0.01, 0.0, 0.0, 0.0, 0.0, 0.0, 0.0, 0.0, 0.0, 0.0, 0.0, 0.0, 0.0, -0.0, 0.0, 0.0, 0.0, 0.0, 0.0, -0.0, 0.0, 0.01, 0.0, 0.01, 0.0, -0.0, 0.01, 0.02, 0.0, 0.01, 0.05, 0.0, 0.0, 0.0, -0.0, -0.0, 0.0, 0.0, 0.0, -0.0, -0.0, -0.0, 0.0, 0.0, -0.0, -0.0, -0.0, -0.0, -0.0, -0.0, -0.0, -0.0, -0.0, -0.01, -0.01, 0.0, -0.01, -0.04, -0.0, -0.0, -0.02], "structure": {"cell_A": [[0.056, 7.88, 0.0], [-11.172, 0.0, 0.0], [0.0, 0.0, 53.76]], "symbols": "O O O Bi Bi Fe Fe O O O O O O Bi Bi Fe Fe O O O O O O Bi Bi Fe Fe O O O O O O Bi Bi Fe Fe O O O O O O Bi Bi Fe Fe O O O O O O Bi Bi Fe Fe O O O O O O Bi Bi Fe Fe O O O O O O Bi Bi Fe Fe O O O O O O Bi Bi Fe Fe O O O O O O Bi Bi Fe Fe O O O O O O Bi Bi Fe Fe O O O O O O Bi Bi Fe Fe O O O O O O Bi Bi Fe Fe O O O O O O Bi Bi Fe Fe O O O Mg Mg Si Mg Mg Si Mg Mg Si Mg Mg Si Mg Mg Si Mg Mg Si Mg Mg Si Mg Mg Si Mg Mg Si Mg Mg Si Mg Mg Si Mg Mg Si Mg Mg Si Mg Mg Si Mg Mg Si Mg Mg Si Mg Mg Si Mg Mg Si Mg Mg Si Mg Mg Si Mg Mg Si Mg Mg Si Mg Mg Si Mg Mg Si Mg Mg Si Mg Mg Si Mg Mg Si Mg Mg Si Mg Mg Si Mg Mg Si", "substrate_atoms": 140, "positions_from_the_learned_potential_A": [[-1.52, 2.03, 6.71], [-0.67, 6.39, 6.54], [-4.9, 3.94, 7.18], [-2.69, 3.82, 7.66], [-1.93, 0.0, 7.42], [-5.54, 2.31, 7.85], [-5.22, 5.73, 7.86], [-5.54, 0.49, 8.2], [-3.58, 5.81, 8.79], [-1.16, 2.89, 9.19], [-3.78, 2.57, 9.07], [-0.76, 5.99, 9.4], [-2.21, 0.29, 10.08], [-5.6, 0.07, 10.52], [-5.61, 4.09, 10.66], [-2.54, 6.15, 10.42], [-2.52, 2.18, 10.48], [-2.23, 4.31, 10.98], [-0.72, 2.12, 11.67], [-3.83, 6.57, 11.78], [-1.04, 6.59, 12.01], [-3.48, 2.11, 12.16], [-4.98, 4.24, 12.9], [-2.73, 3.97, 13.28], [-2.75, 0.03, 13.28], [-5.25, 2.19, 13.28], [-5.22, 6.13, 13.28], [-5.0, 0.3, 13.66], [-3.45, 6.05, 14.4], [-1.07, 2.65, 14.55], [-3.86, 2.65, 14.79], [-0.66, 6.05, 14.93], [-2.21, 0.3, 15.68], [-5.55, 0.03, 16.06], [-5.52, 3.97, 16.06], [-2.43, 6.13, 16.06], [-2.46, 2.19, 16.06], [-2.18, 4.24, 16.44], [-0.68, 2.11, 17.18], [-3.83, 6.59, 17.33], [-1.04, 6.59, 17.57], [-3.48, 2.11, 17.71], [-4.98, 4.24, 18.45], [-2.73, 3.97, 18.84], [-2.75, 0.03, 18.84], [-5.25, 2.19, 18.84], [-5.22, 6.13, 18.84], [-5.0, 0.3, 19.22], [-3.45, 6.05, 19.96], [-0.97, 2.58, 20.15], [-3.84, 2.58, 20.32], [-0.67, 6.07, 20.45], [-2.13, 0.36, 21.33], [-5.55, 0.13, 21.55], [-5.56, 4.03, 21.47], [-2.37, 6.01, 21.54], [-2.52, 2.25, 21.68], [-2.18, 4.16, 21.84], [-0.7, 2.18, 22.82], [-3.64, 6.54, 22.84], [-0.98, 6.48, 22.99], [-3.65, 1.69, 23.18], [-5.3, 4.17, 24.02], [-2.63, 3.76, 25.53], [-2.55, 0.0, 24.19], [-5.13, 2.33, 24.16], [-4.96, 5.94, 24.1], [-4.12, 7.04, 25.31], [-10.83, 2.19, 26.31], [-0.52, 6.49, 25.84], [-7.11, 2.03, 6.71], [-6.26, 6.39, 6.54], [-10.49, 3.94, 7.18], [-8.27, 3.82, 7.66], [-7.51, 0.0, 7.42], [-11.13, 2.31, 7.85], [-10.81, 5.73, 7.86], [-11.12, 0.49, 8.2], [-9.17, 5.81, 8.79], [-6.75, 2.89, 9.19], [-9.37, 2.57, 9.07], [-6.35, 5.99, 9.4], [-7.79, 0.29, 10.08], [-0.01, 0.07, 10.52], [-0.02, 4.09, 10.66], [-8.12, 6.15, 10.42], [-8.11, 2.18, 10.48], [-7.82, 4.31, 10.98], [-6.3, 2.12, 11.67], [-9.41, 6.57, 11.78], [-6.62, 6.59, 12.01], [-9.06, 2.11, 12.16], [-10.56, 4.24, 12.9], [-8.31, 3.97, 13.28], [-8.34, 0.03, 13.28], [-10.84, 2.19, 13.28], [-10.81, 6.13, 13.28], [-10.59, 0.3, 13.66], [-9.03, 6.05, 14.4], [-6.65, 2.65, 14.55], [-9.44, 2.65, 14.79], [-6.24, 6.05, 14.93], [-7.8, 0.3, 15.68], [-11.13, 0.03, 16.06], [-11.11, 3.97, 16.06], [-8.02, 6.13, 16.06], [-8.05, 2.19, 16.06], [-7.77, 4.24, 16.44], [-6.27, 2.11, 17.18], [-9.42, 6.59, 17.33], [-6.62, 6.59, 17.57], [-9.06, 2.11, 17.71], [-10.56, 4.24, 18.45], [-8.31, 3.97, 18.84], [-8.34, 0.03, 18.84], [-10.84, 2.19, 18.84], [-10.81, 6.13, 18.84], [-10.59, 0.3, 19.22], [-9.03, 6.05, 19.96], [-6.62, 2.56, 20.13], [-9.44, 2.6, 20.38], [-6.26, 6.1, 20.48], [-7.83, 0.29, 21.39], [-11.14, 0.1, 21.53], [0.03, 3.95, 21.54], [-8.02, 6.13, 21.6], [-8.04, 2.27, 21.66], [-7.7, 4.27, 21.79], [-6.32, 2.09, 22.71], [-9.29, 6.45, 23.06], [-6.42, 6.68, 23.22], [-8.96, 2.36, 23.38], [-10.43, 4.24, 24.42], [-8.17, 4.13, 24.62], [-8.22, 0.13, 24.3], [-10.7, 2.31, 24.26], [-10.85, 6.07, 24.24], [-10.46, 0.42, 24.47], [-5.49, 1.55, 25.76], [-5.66, 5.58, 26.72], [-1.85, 0.95, 47.11], [-3.48, 6.45, 47.1], [-4.54, 1.07, 47.22], [-5.42, 7.66, 45.01], [-3.61, 2.37, 45.01], [-4.52, 5.02, 45.05], [-1.75, 1.07, 42.78], [-3.57, 6.33, 42.78], [-4.54, 1.07, 42.78], [-5.43, 7.64, 40.56], [-3.6, 2.39, 40.56], [-4.52, 5.01, 40.56], [-1.75, 1.07, 38.35], [-3.57, 6.33, 38.34], [-4.54, 1.07, 38.34], [-5.43, 7.64, 36.13], [-3.6, 2.39, 36.13], [-4.52, 5.01, 36.13], [-1.75, 1.07, 33.91], [-3.57, 6.33, 33.91], [-4.54, 1.07, 33.91], [-5.44, 7.62, 31.69], [-3.56, 2.34, 31.67], [-4.53, 4.99, 31.73], [-1.74, 1.07, 29.36], [-3.5, 6.33, 29.54], [-4.54, 0.98, 29.47], [-5.54, 7.6, 26.58], [-4.35, 2.22, 27.18], [-4.32, 4.87, 27.46], [-5.55, 3.58, 47.11], [-7.24, 1.2, 47.1], [-8.25, 3.7, 47.22], [-9.18, 2.4, 45.01], [-7.32, 5.0, 45.01], [-8.22, 7.64, 45.05], [-5.46, 3.7, 42.78], [-7.33, 1.08, 42.78], [-8.25, 3.7, 42.78], [-9.19, 2.39, 40.56], [-7.31, 5.02, 40.56], [-8.22, 7.64, 40.56], [-5.46, 3.7, 38.35], [-7.33, 1.08, 38.34], [-8.25, 3.7, 38.34], [-9.19, 2.39, 36.13], [-7.31, 5.02, 36.13], [-8.22, 7.64, 36.13], [-5.46, 3.7, 33.91], [-7.33, 1.08, 33.91], [-8.25, 3.7, 33.91], [-9.18, 2.37, 31.68], [-7.33, 5.05, 31.68], [-8.22, 7.65, 31.69], [-5.44, 3.58, 29.61], [-7.28, 1.01, 29.4], [-8.25, 3.7, 29.48], [-8.94, 2.49, 27.1], [-7.4, 5.15, 27.43], [-8.24, 7.66, 27.21], [-9.26, 6.2, 47.11], [-10.95, 3.82, 47.1], [-0.78, 6.33, 47.22], [-1.71, 5.03, 45.01], [-11.03, 7.63, 45.01], [-0.81, 2.39, 45.05], [-9.17, 6.33, 42.78], [-11.04, 3.7, 42.78], [-0.78, 6.33, 42.78], [-1.73, 5.01, 40.56], [-11.01, 7.64, 40.56], [-0.81, 2.39, 40.56], [-9.17, 6.33, 38.35], [-11.04, 3.7, 38.34], [-0.78, 6.33, 38.34], [-1.73, 5.01, 36.13], [-11.01, 7.64, 36.13], [-0.81, 2.39, 36.13], [-9.17, 6.33, 33.91], [-11.04, 3.7, 33.91], [-0.78, 6.33, 33.91], [-1.74, 5.0, 31.73], [-11.01, 7.69, 31.74], [-0.8, 2.4, 31.7], [-9.3, 6.46, 29.41], [-11.04, 3.83, 29.54], [-0.79, 6.4, 29.65], [-1.31, 5.54, 27.28], [-10.8, 0.17, 26.45], [-0.96, 2.7, 27.34]], "relaxed_positions_A": [[-1.52, 2.03, 6.71], [-0.67, 6.39, 6.54], [-4.9, 3.94, 7.18], [-2.69, 3.82, 7.66], [-1.93, 0.0, 7.42], [-5.54, 2.31, 7.85], [-5.22, 5.73, 7.86], [-5.54, 0.49, 8.2], [-3.58, 5.81, 8.79], [-1.16, 2.89, 9.19], [-3.78, 2.57, 9.07], [-0.76, 5.99, 9.4], [-2.21, 0.29, 10.08], [-5.6, 0.07, 10.52], [-5.61, 4.09, 10.66], [-2.54, 6.15, 10.42], [-2.52, 2.18, 10.48], [-2.23, 4.31, 10.98], [-0.72, 2.12, 11.67], [-3.83, 6.57, 11.78], [-1.04, 6.59, 12.01], [-3.48, 2.11, 12.16], [-4.98, 4.24, 12.9], [-2.73, 3.97, 13.28], [-2.75, 0.03, 13.28], [-5.25, 2.19, 13.28], [-5.22, 6.13, 13.28], [-5.0, 0.3, 13.66], [-3.45, 6.05, 14.4], [-1.07, 2.65, 14.55], [-3.86, 2.65, 14.79], [-0.66, 6.05, 14.93], [-2.21, 0.3, 15.68], [-5.55, 0.03, 16.06], [-5.52, 3.97, 16.06], [-2.43, 6.13, 16.06], [-2.46, 2.19, 16.06], [-2.18, 4.24, 16.44], [-0.68, 2.11, 17.18], [-3.83, 6.59, 17.33], [-1.04, 6.59, 17.57], [-3.48, 2.11, 17.71], [-4.98, 4.24, 18.45], [-2.73, 3.97, 18.84], [-2.75, 0.03, 18.84], [-5.25, 2.19, 18.84], [-5.22, 6.13, 18.84], [-5.0, 0.3, 19.22], [-3.45, 6.05, 19.96], [-1.01, 2.63, 20.17], [-3.84, 2.62, 20.33], [-0.63, 6.0, 20.5], [-2.15, 0.31, 21.22], [-5.57, 0.17, 21.63], [-5.62, 4.01, 21.57], [-2.41, 6.04, 21.6], [-2.57, 2.23, 21.73], [-2.21, 4.18, 21.92], [-0.8, 2.09, 22.88], [-3.69, 6.54, 22.96], [-1.01, 6.56, 23.05], [-3.75, 1.63, 23.17], [-5.48, 4.21, 24.11], [-2.74, 3.77, 25.46], [-2.59, 0.03, 24.3], [-5.16, 2.37, 24.31], [-5.04, 5.98, 24.23], [-4.15, 7.14, 25.45], [-10.94, 2.18, 26.47], [-0.78, 6.57, 25.9], [-7.11, 2.03, 6.71], [-6.26, 6.39, 6.54], [-10.49, 3.94, 7.18], [-8.27, 3.82, 7.66], [-7.51, 0.0, 7.42], [-11.13, 2.31, 7.85], [-10.81, 5.73, 7.86], [-11.12, 0.49, 8.2], [-9.17, 5.81, 8.79], [-6.75, 2.89, 9.19], [-9.37, 2.57, 9.07], [-6.35, 5.99, 9.4], [-7.79, 0.29, 10.08], [-0.01, 0.07, 10.52], [-0.02, 4.09, 10.66], [-8.12, 6.15, 10.42], [-8.11, 2.18, 10.48], [-7.82, 4.31, 10.98], [-6.3, 2.12, 11.67], [-9.41, 6.57, 11.78], [-6.62, 6.59, 12.01], [-9.06, 2.11, 12.16], [-10.56, 4.24, 12.9], [-8.31, 3.97, 13.28], [-8.34, 0.03, 13.28], [-10.84, 2.19, 13.28], [-10.81, 6.13, 13.28], [-10.59, 0.3, 13.66], [-9.03, 6.05, 14.4], [-6.65, 2.65, 14.55], [-9.44, 2.65, 14.79], [-6.24, 6.05, 14.93], [-7.8, 0.3, 15.68], [-11.13, 0.03, 16.06], [-11.11, 3.97, 16.06], [-8.02, 6.13, 16.06], [-8.05, 2.19, 16.06], [-7.77, 4.24, 16.44], [-6.27, 2.11, 17.18], [-9.42, 6.59, 17.33], [-6.62, 6.59, 17.57], [-9.06, 2.11, 17.71], [-10.56, 4.24, 18.45], [-8.31, 3.97, 18.84], [-8.34, 0.03, 18.84], [-10.84, 2.19, 18.84], [-10.81, 6.13, 18.84], [-10.59, 0.3, 19.22], [-9.03, 6.05, 19.96], [-6.65, 2.64, 20.1], [-9.46, 2.68, 20.33], [-6.24, 6.02, 20.51], [-7.79, 0.3, 21.23], [-11.17, 0.08, 21.58], [-0.01, 3.94, 21.6], [-8.03, 6.15, 21.61], [-8.1, 2.25, 21.66], [-7.76, 4.27, 21.89], [-6.35, 2.04, 22.72], [-9.34, 6.54, 23.01], [-6.45, 6.77, 23.23], [-9.19, 2.11, 23.18], [-10.49, 4.26, 24.42], [-8.25, 4.23, 24.77], [-8.28, 0.19, 24.33], [-10.73, 2.28, 24.32], [-10.86, 6.16, 24.34], [-10.46, 0.34, 24.68], [-5.58, 1.59, 25.92], [-5.72, 5.62, 26.8], [-1.91, 1.02, 47.23], [-3.55, 6.52, 47.23], [-4.61, 1.14, 47.34], [-5.48, 7.72, 45.14], [-3.68, 2.44, 45.14], [-4.58, 5.08, 45.17], [-1.82, 1.14, 42.91], [-3.64, 6.4, 42.91], [-4.61, 1.14, 42.91], [-5.5, 7.71, 40.69], [-3.67, 2.46, 40.69], [-4.58, 5.08, 40.69], [-1.82, 1.14, 38.47], [-3.64, 6.4, 38.47], [-4.61, 1.14, 38.47], [-5.5, 7.71, 36.25], [-3.67, 2.46, 36.25], [-4.58, 5.08, 36.25], [-1.82, 1.14, 34.03], [-3.64, 6.4, 34.03], [-4.61, 1.14, 34.03], [-5.52, 7.69, 31.82], [-3.64, 2.42, 31.81], [-4.61, 5.06, 31.83], [-1.85, 1.16, 29.5], [-3.58, 6.4, 29.66], [-4.61, 1.04, 29.6], [-5.6, 7.65, 26.71], [-4.4, 2.25, 27.3], [-4.37, 4.9, 27.51], [-5.62, 3.64, 47.23], [-7.31, 1.26, 47.23], [-8.32, 3.77, 47.34], [-9.24, 2.47, 45.14], [-7.39, 5.07, 45.14], [-8.29, 7.71, 45.17], [-5.52, 3.77, 42.91], [-7.4, 1.15, 42.91], [-8.31, 3.77, 42.91], [-9.26, 2.45, 40.69], [-7.37, 5.09, 40.69], [-8.29, 7.71, 40.69], [-5.52, 3.77, 38.47], [-7.4, 1.15, 38.47], [-8.31, 3.77, 38.47], [-9.26, 2.45, 36.25], [-7.37, 5.09, 36.25], [-8.29, 7.71, 36.25], [-5.52, 3.77, 34.03], [-7.4, 1.15, 34.03], [-8.31, 3.77, 34.03], [-9.25, 2.46, 31.78], [-7.41, 5.11, 31.79], [-8.29, 7.72, 31.8], [-5.53, 3.65, 29.7], [-7.35, 1.09, 29.52], [-8.35, 3.77, 29.54], [-9.03, 2.49, 27.19], [-7.5, 5.28, 27.51], [-8.31, 7.77, 27.36], [-9.32, 6.27, 47.23], [-11.01, 3.89, 47.23], [-0.85, 6.39, 47.34], [-1.78, 5.1, 45.14], [-11.09, 7.69, 45.14], [-0.88, 2.46, 45.17], [-9.23, 6.39, 42.91], [-11.1, 3.77, 42.91], [-0.85, 6.4, 42.91], [-1.79, 5.08, 40.69], [-11.08, 7.71, 40.69], [-0.88, 2.46, 40.69], [-9.23, 6.39, 38.47], [-11.1, 3.77, 38.47], [-0.85, 6.4, 38.47], [-1.79, 5.08, 36.25], [-11.08, 7.71, 36.25], [-0.88, 2.46, 36.25], [-9.23, 6.39, 34.03], [-11.1, 3.77, 34.03], [-0.85, 6.4, 34.03], [-1.81, 5.09, 31.85], [-11.08, 7.76, 31.85], [-0.87, 2.48, 31.8], [-9.35, 6.53, 29.53], [-11.14, 3.92, 29.63], [-0.86, 6.5, 29.71], [-1.59, 5.64, 27.36], [-10.9, 0.13, 26.61], [-1.11, 2.77, 27.37]], "largest_force_eV_per_A": 0.076}, "notes_on_the_results": {"warnings": ["BiFeO₃'s bare levels, and so the dipole, are those of its partly filled plane, and may be far from a real surface's. So may the line-up, where the crystals hardly bond.", "The joined cell has rearranged, moving an atom of O in BiFeO₃ by 1.6 Å, and another search could end elsewhere.", "The crystals have begun to react or mix, and the values include that. These atoms have lost at least half of their shortest bonds to their own crystal, and are bonded to the other: 1 Bi of BiFeO₃ (from O to Si) and 1 O of BiFeO₃ (from Fe to Si).", "Alone, the slab of BiFeO₃ has rearranged, moving an atom of O by 2.9 Å. Its bare levels are that slab's, and the work is measured against it."]}, "run_times": ["structure search with the learned potential PET-MAD and D3 (230 atoms): 823 s on 16 vCPUs (AMD EPYC).", "r²SCAN+rVV10 potentials and edges of a bulk crystal in our DFT code, 2 runs (3 to 10 atoms): 5 to 40 s each on 16 vCPUs (AMD EPYC).", "HSE06 band edges of a bulk crystal in our DFT code, 2 runs (3 to 10 atoms): 7 to 28 s each on 16 vCPUs (AMD EPYC).", "r²SCAN+rVV10 relaxation of a slab in our DFT code, 9 runs (90 to 230 atoms): 89 to 3,843 s each on 16 vCPUs (Intel Xeon).", "r²SCAN+rVV10 single point of a slab in our DFT code, 3 runs (230 atoms): 304 to 390 s each on 60 vCPUs (Intel Xeon).", "r²SCAN+rVV10 single point of a slab in our DFT code, 4 runs (90 to 140 atoms): 55 to 332 s each on 16 vCPUs (Intel Xeon)."]}